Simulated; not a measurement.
{"series": "Pairs of N on a site of O with a defect on a site of O in θ-Al2O3, at the charge -2", "what_changes": "the partner", "about": "These values are gathered from the members' own records, and the series may have further members that aren't given here. A pair of members is compared in the methods that have both. The methods disagree on it if two put it in opposite orders, each by more than any stated margin, and it's otherwise too close to tell if one is within that margin. Signs are counted likewise. A percentage is null where the mean size is within the margin. Agreement between methods doesn't show that they're right.", "quantities": [{"quantity": "the relaxation volume with the Fermi level tied to the valence band's edge, in Å³", "methods_and_checks": ["Plane-wave PAW DFT, from supercells' stresses, with each method on its own lattice. Against measurements, and as a share of their mean size, HSE06 missed the volumes of 12 dopants in Si, Ge, GaAs and diamond by 20% on average, the pressure shifts of 16 levels in Si, Ge, GaAs and InP by 19%, and the traceless dipoles of 6 defects in Si and diamond by 26%, with every clear sign right. Most of those levels' shifts are largely the band's own. No other host was checked, and so no oxide or nitride."], "members": [{"member": "F on a site of O", "HSE06": 9.6, "DD-r²SCAN": 9.4, "r²SCAN": 9.8}, {"member": "N on a site of O", "note": "In the search this pair lay above its separated parts at every Fermi level, so it isn't bound, and would last only while they can't move.", "HSE06": 7.8, "DD-r²SCAN": 7.6, "r²SCAN": 7.9}], "agreement": {"margin": 0.7, "all methods": {"on_each_member's_sign": {"agree": 2, "disagree": 0}, "on_each_pair's_order": {"agree": 1, "disagree": 0}}, "DD-r²SCAN against HSE06": {"on_each_member's_sign": {"agree": 2, "disagree": 0}, "on_each_pair's_order": {"agree": 1, "disagree": 0}, "mean_difference": -0.2, "mean_absolute_difference_as_percent_of_the_mean_size": 2.3, "mean_absolute_difference_in_changes_between_members_as_percent_of_their_mean_size": 0.0}, "r²SCAN against HSE06": {"on_each_member's_sign": {"agree": 2, "disagree": 0}, "on_each_pair's_order": {"agree": 1, "disagree": 0}, "mean_difference": 0.15, "mean_absolute_difference_as_percent_of_the_mean_size": 1.7, "mean_absolute_difference_in_changes_between_members_as_percent_of_their_mean_size": 5.6}}}]}